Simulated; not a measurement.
{"title": "Ordered monolayers of R–C≡CH (R = phenyl) on bare TiN(100)", "method": "Plane-wave PAW DFT in VASP 6.6.1, at 0 K with no vibrations. rev-vdW-DF2 relaxed the structures, and r²SCAN+rVV10, optB88-vdW and BEEF-vdW are single points on those. The three vdW-DFs use VASP's recommended PAW datasets at 500 eV, and r²SCAN+rVV10 harder ones at 600 eV. The single points have real-space projectors, a dipole correction and on a metal a finer mesh of k-points than the relaxations. Smearing is Gaussian, of 0.15 eV on a metal and otherwise 0.03, and energies are extrapolated to none. At each density, rigid molecules with extended chains were packed from random starts, the learned potential PET-MAD-S with D3 relaxed and varied the best of those, and DFT relaxed the lowest few. The free molecule is the lowest of up to four conformers, with its chain extended. Further searches started with a ring lying flat on the face, and at each density also with an upright molecule beside it. That one had to stay bound to the face.", "known_errors": "This kind of calculation missed our marks against measured monolayers, each of which was compared at its measured density, or else at the one with the lowest energy per molecule. For 33 layers the change of work function was off by 0.5 to 0.6 eV (69 to 87%, by the functional), mostly too negative, which is about as poor as guessing one value. Only 8 of those were measured from a clean face, and there rev-vdW-DF2 was off by 0.4 eV (56%). The tilts of 22 were off by 23° (109%), mostly too large. The thicknesses of 13 were off by 18%, and the densities of 18 by 19%, both mostly too small. The energies are unchecked. A second, harder search of 55 random layers found a packing over 0.1 eV lower for 3 of them, by up to 0.3 eV (16%). It moved their changes of work function, which depend strongly on the packing, by about 0.14 eV (12%) on average, and by up to 1.6 eV. Finer k-points moved 16 layers' energies by at most 0.02 eV (0.3% on average). The layer is a perfect crystal with at most three molecules in its cell, on a flat face. So small a cell can space the heads unevenly, which overstates a layer's crowding. A real layer has disordered chains, domains and pinholes, and may rebuild the face, as thiolates do on Cu, Ag and Au by binding adatoms. The search started from the stated form of the head, with acidic protons free to move, so another form may be lower. No barrier to forming the layer, or to its falling apart, was calculated. The energies leave out the entropy that a gas loses on binding, and any solvent, so they don't by themselves say which density forms. ", "face": {"name": "bare TiN(100)", "made": "The slab was cut from the bulk crystal, with 4 atomic layers. The lowest 2 are held at the bulk's places. It keeps the lattice constants of r²SCAN+rVV10, and was relaxed again in each layer's own cell."}, "molecule": {"formula": "C₈H₆", "smiles": "C#Cc1ccccc1", "R": "phenyl"}, "equation": "R–C≡CH → RCC* + ½ H₂", "notation": "* marks what is on the face, and a negative energy is downhill from the clean face and the gas. A tilt is from the face's normal, and the thickness runs from the clean face's highest atom to each molecule's highest, both other than H, and is averaged over the cell's molecules. The change of work function is that of the vacuum level over the face, against that under the slab.", "layers": [{"molecules_per_nm²": 4.48, "area_per_molecule_Å²": 22.3, "molecules_in_the_cell": 2, "k_points": "6×6", "energy_of_the_equation_per_molecule_eV": {"rev-vdW-DF2": -0.66, "r²SCAN+rVV10": -0.87, "optB88-vdW": -0.91, "BEEF-vdW": -0.51}, "energy_per_area_in_rev-vdW-DF2_eV_per_nm²": -2.9, "change_of_work_function_eV": {"rev-vdW-DF2": 0.84, "r²SCAN+rVV10": 1.05, "optB88-vdW": 0.88, "BEEF-vdW": 1.0}, "work_function_of_the_clean_slab_eV": {"rev-vdW-DF2": 3.18, "r²SCAN+rVV10": 2.78, "optB88-vdW": 3.19, "BEEF-vdW": 3.14}, "tilt_of_each_tail_degrees": [29, 31], "thickness_Å": 6.9, "each_molecule's_bonds_to_the_face_Å": ["C–Ti 2.06", "C–Ti 2.08"], "packings_relaxed_with_the_potential": 60, "DFT's_other_packings_above_it_eV_per_molecule": [0.02, 0.03]}, {"molecules_per_nm²": 3.74, "area_per_molecule_Å²": 26.8, "molecules_in_the_cell": 1, "k_points": "7×10", "energy_of_the_equation_per_molecule_eV": {"rev-vdW-DF2": -0.64, "r²SCAN+rVV10": -0.86, "optB88-vdW": -0.9, "BEEF-vdW": -0.45}, "energy_per_area_in_rev-vdW-DF2_eV_per_nm²": -2.4, "change_of_work_function_eV": {"rev-vdW-DF2": 1.0, "r²SCAN+rVV10": 1.19, "optB88-vdW": 1.05, "BEEF-vdW": 1.15}, "work_function_of_the_clean_slab_eV": {"rev-vdW-DF2": 3.2, "r²SCAN+rVV10": 2.8, "optB88-vdW": 3.2, "BEEF-vdW": 3.15}, "tilt_of_each_tail_degrees": [57], "thickness_Å": 5.8, "each_molecule's_bonds_to_the_face_Å": ["C–Ti 2.09"], "packings_relaxed_with_the_potential": 51, "DFT's_other_packings_above_it_eV_per_molecule": [0.0, 0.03]}, {"molecules_per_nm²": 3.2, "area_per_molecule_Å²": 31.2, "molecules_in_the_cell": 2, "k_points": "5×6", "energy_of_the_equation_per_molecule_eV": {"rev-vdW-DF2": -0.67, "r²SCAN+rVV10": -0.89, "optB88-vdW": -0.9, "BEEF-vdW": -0.45}, "energy_per_area_in_rev-vdW-DF2_eV_per_nm²": -2.2, "change_of_work_function_eV": {"rev-vdW-DF2": 0.93, "r²SCAN+rVV10": 1.1, "optB88-vdW": 0.97, "BEEF-vdW": 1.06}, "work_function_of_the_clean_slab_eV": {"rev-vdW-DF2": 3.18, "r²SCAN+rVV10": 2.79, "optB88-vdW": 3.19, "BEEF-vdW": 3.14}, "tilt_of_each_tail_degrees": [44, 62], "thickness_Å": 5.5, "each_molecule's_bonds_to_the_face_Å": ["C–Ti 2.12", "C–Ti 2.18, C–Ti 2.53, C–Ti 2.55"], "packings_relaxed_with_the_potential": 59, "DFT's_other_packings_above_it_eV_per_molecule": [0.03, 0.07]}], "between_the_densities": {"molecules_per_nm²_with_the_lowest_energy_per_molecule": {"rev-vdW-DF2": 3.2, "r²SCAN+rVV10": 3.2, "optB88-vdW": 4.48, "BEEF-vdW": 4.48}, "one_density_is_within_0.05_eV_of_the_lowest_in_every_method": true, "energy_of_each_added_molecule_eV": {"from 3.20 to 3.74 per nm²": {"rev-vdW-DF2": -0.5, "r²SCAN+rVV10": -0.7, "optB88-vdW": -0.9, "BEEF-vdW": -0.5}, "from 3.74 to 4.48 per nm²": {"rev-vdW-DF2": -0.7, "r²SCAN+rVV10": -0.9, "optB88-vdW": -0.9, "BEEF-vdW": -0.8}}, "note": "An added molecule's energy is a small difference between two layers, which magnifies their errors several times."}, "structure_of_one_layer": {"molecules_per_nm²": 4.48, "cell_Å": [[5.799, 3.314, 0.0], [-3.314, 5.799, 0.0], [0.0, 0.0, 30.0]], "atoms_Å": ["Ti -0.41 2.07 1.00 held", "N 1.66 2.49 1.00 held", "Ti 1.66 2.49 3.11 held", "N 3.73 2.90 3.11 held", "Ti 3.69 2.90 5.23", "N -0.01 0.00 5.25", "Ti 0.01 -0.01 7.25", "N 2.87 7.04 7.34", "Ti 1.24 4.56 1.00 held", "N 3.31 4.97 1.00 held", "Ti 3.31 4.97 3.11 held", "N -0.41 2.07 3.11 held", "Ti -0.38 2.10 5.23", "N 1.66 2.48 5.26", "Ti 1.66 2.49 7.50", "N -1.24 6.20 7.31", "Ti 2.90 7.04 1.00 held", "N -0.83 4.14 1.00 held", "Ti -0.83 4.14 3.11 held", "N 1.24 4.56 3.11 held", "Ti 1.21 4.54 5.24", "N 3.31 4.97 5.26", "Ti 3.32 4.98 7.26", "N 3.75 2.91 7.33", "Ti -1.24 6.21 1.00 held", "N 0.83 6.63 1.00 held", "Ti 0.83 6.63 3.11 held", "N 2.90 7.04 3.11 held", "Ti 2.93 7.04 5.23", "N -0.83 4.14 5.25", "Ti -0.84 4.15 7.50", "N -0.41 2.06 7.34", "Ti 3.73 2.90 1.00 held", "N 0.00 0.00 1.00 held", "Ti 0.00 0.00 3.11 held", "N -1.24 6.21 3.11 held", "Ti -1.24 6.21 5.23", "N 0.84 6.63 5.26", "Ti 0.81 6.64 7.26", "N 1.25 4.57 7.38", "C -1.01 3.96 9.55", "C -1.06 3.46 10.68", "C -1.03 2.79 11.93", "C -0.84 1.39 11.96", "C -0.78 0.72 13.17", "C -0.90 1.42 14.38", "C -1.09 2.81 14.36", "C -1.16 3.50 13.14", "H -0.73 0.85 11.02", "H -0.62 -0.36 13.18", "H -0.85 0.89 15.33", "H -1.18 3.37 15.29", "H -1.31 4.58 13.12", "C 2.04 2.22 9.52", "C 2.51 1.82 10.60", "C 3.05 1.35 11.83", "C 4.15 0.46 11.82", "C 4.69 0.00 13.02", "C 4.15 0.41 14.24", "C 3.05 1.28 14.26", "C 2.50 1.75 13.07", "H 4.57 0.13 10.87", "H 5.54 -0.69 13.00", "H 4.57 0.04 15.18", "H 2.61 1.60 15.21", "H 1.65 2.43 13.08"]}, "run_times": ["rev-vdW-DF2 relaxation of a molecule in VASP, with the learned potential PET-MAD-S choosing the steps (14 atoms): 182 s on 32 vCPUs (AMD EPYC).", "single points of a molecule in VASP, in rev-vdW-DF2, optB88-vdW, BEEF-vdW (14 atoms): 249 s on 32 vCPUs (AMD EPYC).", "single points of a molecule in VASP, in r²SCAN+rVV10 (14 atoms): 200 s on 32 vCPUs (AMD EPYC).", "rev-vdW-DF2 relaxation of a molecule in VASP, with the learned potential PET-MAD-S choosing the steps (2 atoms): 160 s on 8 vCPUs (AMD EPYC).", "single points of a molecule in VASP, in rev-vdW-DF2, optB88-vdW, BEEF-vdW (2 atoms): 206 s on 8 vCPUs (AMD EPYC).", "single points of a molecule in VASP, in r²SCAN+rVV10 (2 atoms): 183 s on 8 vCPUs (AMD EPYC).", "search over packings with the learned potential PET-MAD-S and D3, 5 runs (66 to 82 atoms): 315 to 604 s each on 32 vCPUs (AMD EPYC).", "rev-vdW-DF2 relaxation in VASP, with the learned potential PET-MAD-S choosing the steps, 8 runs (56 to 82 atoms): 636 to 4,677 s each on 32 vCPUs (AMD EPYC, Intel Xeon).", "rev-vdW-DF2 relaxation in VASP, with the learned potential PET-MAD-S choosing the steps, 8 runs (24 to 40 atoms): 681 to 2,235 s each on 16 vCPUs (AMD EPYC).", "single points in VASP, in rev-vdW-DF2, optB88-vdW, BEEF-vdW, 4 runs (56 to 82 atoms): 2,655 to 3,676 s each on 32 vCPUs (AMD EPYC).", "single points in VASP, in rev-vdW-DF2, optB88-vdW, BEEF-vdW, 4 runs (24 to 40 atoms): 1,717 to 3,334 s each on 16 vCPUs (AMD EPYC, Intel Xeon).", "single points in VASP, in r²SCAN+rVV10, 6 runs (24 to 82 atoms): 1,775 to 8,078 s each on 32 vCPUs (AMD EPYC).", "single points in VASP, in rev-vdW-DF2, with spin, 2 runs (66 to 82 atoms): 1,193 to 1,755 s each on 32 vCPUs (AMD EPYC).", "search over packings with the learned potential PET-MAD-S and D3, 2 runs (37 atoms): 113 to 147 s each on 16 vCPUs (Intel Xeon).", "single points in VASP, in rev-vdW-DF2, with spin (37 atoms): 829 s on 16 vCPUs (AMD EPYC)."]}